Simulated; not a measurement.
{"film": "amorphous In–Ga oxide (In:Ga = 1:2)", "defect": "one added F", "series": "Added F atoms in amorphous In–Ga oxide (In:Ga = 1:2), from site to site", "method": "Plane-wave PAW DFT in our DFT code, at the one k-point (¼, ¼, ¼) and at the film's own fixed lattice. r²SCAN found the structures, with the middle of a smooth cutoff at 330 eV in the searches and then at 540 eV. HSE06, DD-PBE0 and HISS are single points at those structures, at 510 eV. DD-PBE0 has 1/ε∞ = 0.284 of exact exchange, by the film's calculated ε∞, and HISS is a double range-separated hybrid. An even number of electrons was relaxed without spin, and then tested for a lower magnetic state in r²SCAN, but not in the hybrids. \"HSE06, relaxed\" is no single point, but has each structure converged again in HSE06. At each charge DFT relaxed starting structures about the site. Where a first round of those gave a form of the wanted sort, with an even number of electrons, a learned potential proposed more. The lowest form of that sort was taken, which needn't be the lowest in the cell. Where hops were searched, it then settled, step by step, into any lower minimum that it reaches with its charge kept, either over less than 0.2 eV or, if that minimum is no hop away, by a way no higher than its lowest hop. The film wasn't annealed about it. Only the ion F⁻ was searched, between the film's atoms or in the place of an O that it pushes out. The first starts lay within about 3.5 Å of the chosen O, and were followed wherever they relaxed to. A hop moves the defect by over 1.5 Å, or changes which anions are bonded to each other. It keeps its charge all the way, and in r²SCAN has a barrier back of at least 0.15 eV. Ways on which the charge leaves for a band weren't aimed at, and don't count. A move of under 2.5 Å counts only if the ion both loses a metal and gains one. Changing places with an O was hardly searched. A hop may only cross the void that it's in, and leaving that can take several times as much, so the lowest doesn't show how mobile it is. A hop's barrier is r²SCAN's highest saddle over the start, with no zero-point energy or correction for images. Where it has several, those within 0.1 eV of that one were tested too, and some lower ones, as where its prefactor is large. Its rate adds the waiting time over any of them that lengthens the wait by a quarter or more in some method. An untested one may still be the slowest. A rate is along that one way, and counts no time in any minimum but the start. A hop's end may fall further. A single hop may be undone, so these aren't the activation energies of diffusion. Climbing-image nudged elastic bands (NEBs) ran towards the likeliest neighbouring minima. A saddle was sought at each hump, and any that converged was relaxed down both sides, until saddles, or NEBs with no hump, joined the two ends, or a few rounds had run. The lowest hops found are given, with each sort of end in turn. Rates are from harmonic transition-state theory with quantum modes and no thermal expansion, times Skodje and Truhlar's tunnelling factor for a parabolic barrier. A prefactor is one saddle's rate divided by exp(−barrier/kT), so it includes the zero-point energy, which the barrier leaves out. Every method's rate has r²SCAN's prefactor, in which any other mode within 15 cm⁻¹ of zero counts as 15. The modes are the whole cell's, at the lower cutoff. Structures and charges are r²SCAN's. A way that was still unjoined after a few rounds of NEBs was dropped, unless those put it under every joined hop, in which case more were run. In, Ga and Zn count as bonded to O, F or N within 2.65, 2.35 and 2.5 Å, and to Cl within 0.35 more. Two anions are bonded within 2.1 Å, or 2.3 with Cl. A metal's count of O leaves out an added O₂. Its bond to O is broken or made if it passes that length by 0.15 Å on both sides.", "film's_making": "The film is modelled by 8 cubic, periodic and stoichiometric cells of 180 atoms, with no surface and no hydrogen of their own. A learned potential cooled each from a melt, at 10 K/ps from 1,900 to 700 K, at no pressure. r²SCAN relaxed the cells to zero pressure, though a cube keeps a shear stress of about 1 GPa, and aged them: it put a vacancy (neutral, and +2) or a proton at each O, or a hydride beside each metal atom, relaxed, undid that and relaxed again, and kept any form that was over 0.04 eV lower with no O–O or metal–metal bond. A wider search can still find lower ones. A sputtered or ALD film isn't made so, and its structure may differ.", "known_errors": "At 14 sites of seven such defects in two compositions, r²SCAN's search was repeated with about twice the starts and paths. Two, of F and Cl in an O's place, found lower starts and hadn't ended. Of the others' 14 lowest barriers, eight stayed within 0.05 eV, and six fell, by 3 to 23%, so a lower hop is often missed. Converged again in cells four times as large, in r²SCAN at the lower cutoff, 13 barriers moved by 0.06 eV (root mean square; 4% of their mean), and one of them by about 20%. Another, which moves 26 atoms, didn't converge there. At the same structures, 94 r²SCAN barriers, none of them O₂'s, differed in VASP by 0.05 eV (root mean square; 4% of their mean), and the oxide ion's by 9%. Against the RPA at the same structures, 131 barriers of F, Cl, N₂ and the oxide ion differed by 8% in r²SCAN, 4% in HSE06, 5% in DD-PBE0 and 14% in HISS (root mean squares, over their mean of 1.3 eV). These defects' prefactors weren't tested, and nor was the harmonic approximation.", "lab_check": "We know of no measured barrier or rate that is surely this defect's, so these values are unchecked.", "cell": {"atoms": "In24 Ga48 O108", "side_Å": 13.18, "film's_density_g/cm³": 5.82}, "site": "cell 8, site 95, an O that was chosen at random, apart from its cell's others", "charges": [{"charge": "−1", "start": {"it_is": "a fluoride ion", "its_anions": [{"atom": "F", "its_metals_(and_how_many_O_each_has)": "Ga at 2.01 Å (4 O), Ga at 2.05 Å (4 O)", "Bader_charge_e": -0.81}]}, "search": "21 relaxations at neighbouring places, 34 NEBs and 37 saddles, some of which may be the same", "hops": [{"hop": "F moves to another place", "its_move_Å": 3.45, "its_metals": {"kept": "Ga", "lost": "Ga", "gained": "Ga2"}, "saddles_on_the_way": 1, "film's_change": {"furthest_move": "F by 3.45 Å", "move_over_0.5_Å": "1 F and 2 O", "bonds_made": "1 Ga–O"}, "saddle": {"its_unstable_mode_moves_most": "F", "its_anions": [{"atom": "F", "its_metals_(and_how_many_O_each_has)": "Ga at 1.82 Å (4 O)", "Bader_charge_e": -0.78}], "atoms_within_3.5_Å_of_the_moving_F_xyz": "F 0.00 0.00 0.00; Ga -0.71 0.95 -1.38; O -1.66 1.83 0.15; O 0.05 -0.54 -2.59; O 1.45 -2.20 -0.58; Ga -0.32 2.52 1.32; O 0.32 -1.59 2.44; O 0.58 2.29 -1.76; O 2.22 0.97 1.71; O -0.27 1.33 2.66; Ga 0.67 -2.75 1.03; O -0.99 -2.93 0.04; Ga 1.25 0.01 2.89; Ga -2.87 0.74 1.07; O 2.74 0.73 -1.52; Ga 2.19 2.35 -0.64; Ga 1.76 -0.03 -2.83; In -0.05 -2.78 -1.92", "imaginary_wavenumber_cm⁻¹": 72}, "end": {"it_is": "a fluoride ion", "its_anions": [{"atom": "F", "its_metals_(and_how_many_O_each_has)": "Ga at 2.05 Å (5 O), Ga at 2.16 Å (5 O), Ga at 2.19 Å (4 O)", "Bader_charge_e": -0.8}]}, "end_over_the_start_eV": {"r²SCAN": 0.48, "HSE06": 0.52, "DD-PBE0": 0.53, "HISS": 0.61, "HSE06, relaxed": 0.52}, "barrier_eV": {"r²SCAN": 0.91, "HSE06": 0.95, "DD-PBE0": 0.97, "HISS": 1.03, "HSE06, relaxed": 0.95}, "barrier's_range_across_methods": {"eV": 0.12, "percent_of_their_mean": 13}, "zero-point_change_eV": -0.02, "rates": {"100 °C": {"prefactor_THz": 7.0, "log10_of_the_rate_per_second": {"r²SCAN": 0.6, "HSE06": 0.0, "DD-PBE0": -0.3, "HISS": -1.1, "HSE06, relaxed": 0.0}, "range_in_decades": 1.6}, "250 °C": {"prefactor_THz": 6.8, "log10_of_the_rate_per_second": {"r²SCAN": 4.1, "HSE06": 3.7, "DD-PBE0": 3.5, "HISS": 2.9, "HSE06, relaxed": 3.6}, "range_in_decades": 1.2}, "400 °C": {"prefactor_THz": 6.7, "log10_of_the_rate_per_second": {"r²SCAN": 6.0, "HSE06": 5.7, "DD-PBE0": 5.5, "HISS": 5.1, "HSE06, relaxed": 5.7}, "range_in_decades": 0.9}}}, {"hop": "F moves to another place", "its_move_Å": 4.02, "its_metals": {"kept": "none", "lost": "Ga2", "gained": "InGa"}, "saddles_on_the_way": 1, "film's_change": {"furthest_move": "F by 4.02 Å", "move_over_0.5_Å": "1 F and 1 O"}, "saddle": {"its_unstable_mode_moves_most": "F", "its_anions": [{"atom": "F", "its_metals_(and_how_many_O_each_has)": "Ga at 2.07 Å (4 O), Ga at 2.09 Å (4 O)", "Bader_charge_e": -0.81}], "atoms_within_3.5_Å_of_the_moving_F_xyz": "F 0.00 0.00 0.00; Ga 1.78 -0.84 -0.64; Ga -0.14 -1.17 1.73; O 1.73 -0.94 1.29; O 0.76 -0.86 -2.17; O -1.98 -1.16 1.16; O -1.23 1.38 1.85; Ga -2.47 0.58 0.70; O -2.33 0.68 -1.10; In -1.21 -0.33 -2.62; In 0.07 2.91 1.32; O 3.13 0.47 -0.88; O 0.26 3.37 -0.68; Ga 2.59 0.48 2.26", "imaginary_wavenumber_cm⁻¹": 92}, "end": {"it_is": "a fluoride ion", "its_anions": [{"atom": "F", "its_metals_(and_how_many_O_each_has)": "Ga at 2.05 Å (4 O), In at 2.14 Å (5 O)", "Bader_charge_e": -0.8}]}, "end_over_the_start_eV": {"r²SCAN": 0.35, "HSE06": 0.37, "DD-PBE0": 0.37, "HISS": 0.35, "HSE06, relaxed": 0.37}, "barrier_eV": {"r²SCAN": 1.44, "HSE06": 1.47, "DD-PBE0": 1.5, "HISS": 1.6, "HSE06, relaxed": 1.47}, "barrier's_range_across_methods": {"eV": 0.15, "percent_of_their_mean": 10}, "zero-point_change_eV": -0.03, "rates": {"100 °C": {"prefactor_THz": 32.0, "log10_of_the_rate_per_second": {"r²SCAN": -6.0, "HSE06": -6.3, "DD-PBE0": -6.7, "HISS": -8.1, "HSE06, relaxed": -6.3}, "range_in_decades": 2.1}, "250 °C": {"prefactor_THz": 30.0, "log10_of_the_rate_per_second": {"r²SCAN": -0.4, "HSE06": -0.7, "DD-PBE0": -1.0, "HISS": -1.9, "HSE06, relaxed": -0.7}, "range_in_decades": 1.5}, "400 °C": {"prefactor_THz": 29.0, "log10_of_the_rate_per_second": {"r²SCAN": 2.7, "HSE06": 2.5, "DD-PBE0": 2.2, "HISS": 1.5, "HSE06, relaxed": 2.5}, "range_in_decades": 1.2}}}], "barriers_of_the_other_hops_that_were_found,_in_r²SCAN_at_the_lower_cutoff_eV": [1.59, 1.95, 2.07, 2.13, 2.63, 2.78]}], "note_on_the_runs": "A run of rough relaxations has up to four, with the time of all and the steps of the longest.", "run_times": ["rough r²SCAN relaxations of a search, in our DFT code, 6 runs (181 atoms): 222 to 1,925 s each on 4 vCPUs (AMD EPYC, AMD EPYC 9755, Intel Xeon).", "rough r²SCAN bands, with their saddles and descents, in our DFT code, 34 runs (181 atoms): 259 to 6,815 s each on 4 vCPUs (AMD EPYC, AMD EPYC 9755, Intel Xeon).", "r²SCAN saddle search and single point, in our DFT code, 2 runs (181 atoms): 311 to 336 s each on 8 vCPUs (AMD EPYC 9755).", "single points in HSE06, DD-PBE0, HISS, with the search for lower states, in our DFT code, 4 runs (181 atoms): 40 to 55 s each on one H100.", "HSE06 saddle search and single point, in our DFT code, 2 runs (181 atoms): 34 to 44 s each on one H100.", "r²SCAN relaxation and single point, in our DFT code, 2 runs (181 atoms): 302 to 446 s each on 8 vCPUs (AMD EPYC 9755).", "HSE06 relaxation and single point, in our DFT code, 2 runs (181 atoms): 23 to 24 s each on one H100.", "the whole cell's rough r²SCAN force constants, by finite differences, in our DFT code, 3 runs (181 atoms): 238 to 248 s each on one H100."]}